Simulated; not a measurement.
{"reaction": "Rh(EtCp)(CO)2 + HBr → RhBr(CO)2 + EtCpH", "what": "Protolysis in the gas: the Br of HBr takes the place of EtCp on Rh, and that leaves with its H.", "abbreviations": {"EtCpH": "1-ethylcyclopentadiene, C7H10", "EtCp": "ethylcyclopentadienyl, C7H9"}, "about": "One reaction of two uncharged molecules in the gas. The first is a precursor for atomic layer or chemical vapour deposition, a fragment of one or the product of its earlier exchanges, and the other a co-reactant, etchant, by-product or radical that it may meet. Such reactions run where doses overlap, and are only analogues of those on a surface. The reaction was listed by rule, so the same pair may react faster in another way, and its molecules may never have been made. Each is taken as a monomer, though some, such as BH3 and many of Al's, dimerise. Formulas show which atoms are joined, and no multiple bonds.", "method": {"program": "PySCF 2.15.1, in Gaussian basis sets with density fitting. Elements beyond Kr have scalar-relativistic core potentials, and lighter ones no relativity.", "search": "The learned potential OrbMol-v2 searched each molecule's shapes, conformers and spins. It sought the path from random guesses with the bonds half made, and by drawing the free molecules together, and followed each saddle down on both sides. Isomers of one complex are taken to interconvert freely.", "structures": "The lowest few forms of each molecule and the lowest path's saddles were relaxed in ωB97X-D3(BJ), in def2-TZVP with def2-SVP on C and H. So were that path's intermediates, and the reactants' complex and the deepest one where the potential binds them by over 34 kJ/mol, in one whole spin. That functional also gave the harmonic vibrations (by finite differences), the dipoles, the Mayer bond orders and the Hirshfeld charges, whose free atoms are spherical, spin-restricted Hartree–Fock ones.", "energies": "Single points on those structures in def2-TZVPD, with no counterpoise correction. ωB97M-V is the main method, and each molecule has the spin that is lowest in it. Open shells are unrestricted, and so is a singlet saddle, pair's complex or molecule with a partly filled d shell, where ωB97X-D3(BJ) finds that lower. Those states were tested for stability only in that functional, from which the others start. The d⁰ molecules of Cr, Ru and Os were tested too, unless a doubt says otherwise, but are taken as open shells only where all four functionals prefer that by 8 kJ/mol or more, since exact exchange favours it. Other singlet molecules are restricted and untested. r²SCAN has no exact exchange, and usually puts barriers too low. Spin–orbit coupling is left out, but for the levels of free O, OH and halogen atoms, which are from separate first-order PBE0 runs in our DFT code.", "thermal_terms": "Ideal gases at 1 bar, of rigid rotors with unscaled harmonic vibrations, each in one conformer. The entropy of modes under about 100 cm⁻¹ is damped by Grimme's formula. All the methods share these terms.", "rates": "Transition-state theory from the free reactants over each saddle, with Eckart's tunnelling. That is in series with their meeting, as hard spheres 5 Å across, and with the products' parting, by detailed balance with such a meeting (or for a single product, with its falling apart at kT/h). They're forward rates, in the limit of high pressure, with any complex in a steady state. An error of 10 kJ/mol changes one eightfold at 300 °C. The shared entropies' error can be tenfold too, and isn't in the spread."}, "known_errors": ["Against measurements on small molecules, ωB97M-V missed three of our five marks. Its reaction enthalpies are off by 7 kJ/mol on average (8%) in 27 cases with no transition metal, which passed, and by 20 (24%) in 14 with one, which missed. Its 16 rates of abstraction are off threefold on average, which passed. Its 12 other rates are off twentyfold, and their changes between like cases by 106%, which missed. The worst are its only two of transition metals: Ti(NMe2)4 with NH3 is ten million times too slow, for no known reason, and Fe(CO)4 with H2, which changes spin, 20,000 times too fast. Its 20 activation energies are off by 7 kJ/mol (42%), which missed. In that order CCSD(T), which lacks that Ti case, is off by 6%, 16%, elevenfold, eightfold and 21%. Four more cases have no calculated rate. Nearly all the rates are of silanes and germanes, and none is of Mo, W, Ru, Rh or Ir, nor of an exchange between centres, a silylation, an addition to an oxo or a transfer of O.", "In 47 random cases with a rate, most of them small, a separate search from other random starts gave one over ten times higher in 1 (2%), by 300,000 times, and over ten times lower in 2.", "DFT refines only the potential's lowest saddle for a stage, unless that fails. "], "molecules": {"Rh(EtCp)(CO)2": {"spin": "singlet", "reacting_bonds": ["Rh–C 2.22 Å, order 0.40; summed over that group's 5 donor atoms, 1.67"], "charges_e": ["Rh +0.21"], "dipole_D": 2.66, "symmetry_number": 1}, "HBr": {"spin": "singlet", "reacting_bonds": ["H–Br 1.42 Å, order 0.99"], "dipole_D": 0.95, "symmetry_number": 1}, "RhBr(CO)2": {"spin": "singlet", "reacting_bonds": ["Rh–Br 2.37 Å, order 0.84"], "charges_e": ["Rh +0.24"], "dipole_D": 3.34, "symmetry_number": 1}, "EtCpH": {"spin": "singlet", "reacting_bonds": ["H–C 1.11 Å, order 0.92"], "dipole_D": 0.76, "symmetry_number": 1}}, "reaction_enthalpy_at_298_K_kJ_mol": {"ωB97M-V": 82.1, "PW6B95-D3(BJ)": 81.8, "PBE0-D3(BJ)": 79.2, "r²SCAN-D4": 83.3, "range": "4.1 kJ/mol, 5% of their mean size", "signs": "agree"}, "of_which_zero_point_kJ_mol": 8.9, "reaction_entropy_at_298_K_J_mol_K": 44.7, "ωB97M-V_reaction_free_energy_at_1_bar_kJ_mol": {"100 °C": 65.1, "200 °C": 60.5, "300 °C": 56.1, "400 °C": 51.8}, "paths": [{"whole_spin": "singlet", "tries": 176, "path": "The lowest found. A lower one may exist.", "stages": [{"imaginary_mode_cm-1": "1079i", "enthalpy_over_the_free_reactants_at_298_K_kJ_mol": {"ωB97M-V": 80.7, "PW6B95-D3(BJ)": 73.4, "PBE0-D3(BJ)": 64.0, "r²SCAN-D4": 58.5, "range": "22.2 kJ/mol, 32% of their mean size", "signs": "agree"}, "of_which_zero_point_kJ_mol": -1.6, "entropy_at_298_K_J_mol_K": -149.3, "parting": ["Rh–C 2.23 Å, order 0.41; summed over that group's 5 donor atoms, 1.62", "H–Br 1.85 Å, order 0.44"], "forming": ["Rh–Br 3.44 Å, order 0.14", "H–C 1.32 Å, order 0.49"], "charge_on_the_first_reactants_atoms_e": 0.41, "structure_Å": "Rh 0.00 0.00 0.00; C -1.70 1.18 3.43; H -1.53 1.49 4.47; H -2.79 1.18 3.27; H -1.34 0.14 3.34; C -0.98 2.10 2.47; H -1.34 3.14 2.58; H 0.10 2.15 2.68; C -1.12 1.75 1.02; C -2.04 0.84 0.44; H -2.78 0.26 0.98; C -1.84 0.83 -0.98; H -2.40 0.23 -1.70; C -0.74 1.67 -1.27; H -0.35 1.88 -2.27; C -0.31 2.36 -0.04; H -0.10 3.44 -0.04; C 0.58 -1.07 1.46; O 0.91 -1.69 2.35; C 1.04 -1.02 -1.20; O 1.64 -1.63 -1.94; Br 2.58 1.96 1.16; H 0.94 2.09 0.32"}], "lowest_complexes_found": [{"what": "the products' complex", "enthalpy_over_the_free_reactants_at_298_K_kJ_mol": {"ωB97M-V": -44.2, "PW6B95-D3(BJ)": -38.4, "PBE0-D3(BJ)": -45.1, "r²SCAN-D4": -45.1, "range": "6.7 kJ/mol, 16% of their mean size", "signs": "agree"}, "entropy_at_298_K_J_mol_K": -141.3, "parting": ["Rh–C 2.31 Å, order 0.36; summed over that group's 5 donor atoms, 0.74", "H–Br 5.12 Å, order 0.00"], "forming": ["Rh–Br 2.45 Å, order 0.72", "H–C 1.10 Å, order 0.92"], "charge_on_the_first_reactants_atoms_e": 0.28}]}], "rates": {"°C": [100, 200, 300, 400], "log10_rate_constant_cm3_per_molecule_and_s": {"ωB97M-V": [-25.6, -23.1, -21.4, -20.2], "PW6B95-D3(BJ)": [-24.6, -22.3, -20.8, -19.7], "PBE0-D3(BJ)": [-23.2, -21.2, -19.9, -19.0], "r²SCAN-D4": [-22.5, -20.6, -19.4, -18.5], "range": [3.1, 2.5, 2.0, 1.7]}, "ωB97M-V_log10_chance_per_collision": [-16.0, -13.6, -12.0, -10.8], "ωB97M-V_limited_at_300_°C_by": "a saddle", "ωB97M-V_tunnelling_factor_at_the_highest_saddle": [1.0, 1.0, 1.0, 1.0]}, "run_times": ["search over shapes, conformers and spins, with the learned potential OrbMol-v2, 4 runs (2 to 21 atoms): 14 to 160 s each on 4 vCPUs (AMD EPYC).", "ωB97X-D3(BJ) relaxations and vibrations, and single points in four functionals, in PySCF (21 atoms): 4,668 s on 8 vCPUs (AMD EPYC).", "ωB97X-D3(BJ) relaxations and vibrations, and single points in four functionals, in PySCF, 2 runs (2 to 17 atoms): 10 to 633 s each on 4 vCPUs (AMD EPYC).", "ωB97X-D3(BJ) relaxations and vibrations, and single points in four functionals, in PySCF (6 atoms): 1,587 s on 16 vCPUs (AMD EPYC).", "search for a reaction's path, with the learned potential OrbMol-v2, 2 runs (23 atoms): 893 to 1,209 s each on 16 vCPUs (AMD EPYC).", "ωB97X-D3(BJ) saddle search and vibrations, and single points in four functionals, in PySCF (23 atoms): 4,251 s on 16 vCPUs (AMD EPYC).", "ωB97X-D3(BJ) relaxation of a complex, its vibrations, and single points in four functionals, in PySCF (23 atoms): 3,980 s on 16 vCPUs (AMD EPYC)."]}